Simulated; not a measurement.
{"formula": "MgAs2O6", "space_group": "P6_3/mcm", "property": "Bader charges", "method": {"name": "r²SCAN, with Bader's analysis of the density", "program": "our DFT code", "known_error": "In our tests on over 100 crystals, our DFT code's and VASP's mean charges of an element differed by 0.01 e in the median, and by about 0.3 e at most, in perchlorates, where our DFT code's match a calculation with all the electrons."}, "notes": ["A Bader charge is not an oxidation state: in a salt it's usually smaller, and in an alloy it also counts how the atoms share the space.", "Our own script averages the atoms' charges, and gives any maximum of the density on a bond between two like atoms of a non-metal or metalloid to those atoms.", "The remaining notes are on the crystal's structure and ground state.", "The gap in r²SCAN is typically 20 to 30% too narrow, by our tests."], "values": {"mean_charges_e": {"Mg": 1.8, "As": 2.91, "O": -1.27}, "mean_basin_volumes_Å3": {"Mg": 5.5, "As": 5.7, "O": 12.6}}, "structure": {"cell": {"a": 4.751, "c": 9.483}, "sites": [["Mg", "2a", 0, 0, 0.25], ["As", "4d", "1/3", "2/3", 0], ["O", "12k", 0.363, 0, 0.1072]], "relaxed_in": "r²SCAN", "starting_structure": "a guess, made by putting other elements into another crystal's structure, and relaxing or resizing it with learned potentials"}, "ground_state": {"method": "r²SCAN", "program": "our DFT code", "energy_above_hull_meV_per_atom": 47, "magnetic_order": "none"}, "notes_on_the_results": {"notes": ["The remaining notes are on the crystal's structure and ground state.", "The crystal lies 47 meV per atom above another structure of this formula, one built by analogy with a form of CaAs₂O₆, in space group P-31m."]}, "run_times": {"this_property": ["Our DFT code, r²SCAN single point with Bader charges (18 atoms, 256 k-points): 21 s on 4 vCPUs (AMD EPYC)."]}}